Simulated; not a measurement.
{"formula": "Ba3Rh8B6", "space_group": "Fmmm", "property": "Bader charges", "method": {"name": "r²SCAN, with Bader's analysis of the density", "program": "our DFT code", "known_error": "In our tests on over 100 crystals, our DFT code's and VASP's mean charges of an element differed by 0.01 e in the median, and by about 0.3 e at most, in perchlorates, where our DFT code's match a calculation with all the electrons."}, "notes": ["Sites are numbered by element in the order of the structure's list, and are given only where an element's atoms differ by 0.05 e or more.", "A Bader charge is not an oxidation state: in a salt it's usually smaller, and in an alloy it also counts how the atoms share the space.", "Our own script averages the atoms' charges, and gives any maximum of the density on a bond between two like atoms of a non-metal or metalloid to those atoms.", "Electrons between the atoms, as in an electride, count as an atom's unless the density has a maximum there."], "values": {"mean_charges_e": {"Ba": 1.22, "Rh": -0.36, "B": -0.13}, "charges_of_unlike_sites_e": {"Rh1": -0.4, "Rh2": -0.39, "Rh3": -0.32}, "mean_basin_volumes_Å3": {"Ba": 21.1, "Rh": 16.7, "B": 8.8}}, "structure": {"cell": {"a": 5.666, "b": 10.258, "c": 17.171}, "sites": [["Ba", "4a", 0, 0, 0], ["Ba", "8i", 0, 0, 0.1853], ["Rh", "8f", 0.25, 0.25, 0.25], ["Rh", "8i", 0, 0, 0.4137], ["Rh", "16j", 0.25, 0.25, 0.0836], ["B", "8h", 0, 0.3378, 0], ["B", "16m", 0, 0.171, 0.3336]], "relaxed_in": "r²SCAN", "starting_structure": "a guess, made by putting other elements into another crystal's structure, and relaxing or resizing it with learned potentials"}, "ground_state": {"method": "r²SCAN", "program": "our DFT code", "energy_above_hull_meV_per_atom": 0, "magnetic_order": "none"}, "run_times": {"this_property": ["Our DFT code, r²SCAN single point with Bader charges (17 atoms, 375 k-points): 19 s on 16 vCPUs (AMD EPYC)."]}}